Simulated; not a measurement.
{"subject": "Diffusion of Cr in place of Al, with one Al vacancy, at charge -3, along the (01-12) twin boundary of Al2O3 (corundum)", "series": ["Vacancies, alone or with a guest, diffusing along the (01-12) twin boundary of Al2O3 (corundum), in which the moving element or its charge changes", "Diffusion of Cr in place of Al, with one Al vacancy, at charge -3, along grain boundaries of Al2O3 (corundum), in which the boundary changes"], "method": "Plane-wave PAW r²SCAN, at a cutoff of 540 eV, with no spin–orbit coupling, zero-point energy, tunnelling or entropy. The periodic cell has 400 sites and one defect, 10.3 Å from its images. Its size is fixed, as are the atoms at its second boundary, 17.4 Å away. The perfect crystal's cell has 270 sites, and meshes that are about as dense. A learned potential proposed the defect's forms and the hops between them, some of several atoms at once, within about 4.5 Å of the boundary. An optimiser of ours then relaxed on r²SCAN's forces the forms that might be lowest, and the forms and saddles of the lowest routes, aiming at 0.03 eV/Å, on 2 k-points and with a Gaussian smearing of 0.01 eV. Hops in which atoms pass from site to site in a ring round the cell were left out. Each relaxed hop was traced from end to end, in steps that move no atom by more than about 0.7 Å, so a short one may have no points but its ends and its top. No frequencies were calculated. Each energy is a single point on 2 k-points, with a search for lower electronic states, extrapolated from a smearing of 0.01 eV. In the hybrids that search is the program's lighter one. The other methods are such single points on r²SCAN's deciding structures, on 2 k-points, scaled to their own volume of Al2O3: HSE06 (510 eV, lengths × 0.9986), DD-PBE0 (510 eV, lengths × 0.9956) and PBEsol (510 eV, lengths × 1.0026). Lengths, charges and moments are r²SCAN's. DD-PBE0 is a dielectric-dependent hybrid, whose share of exact exchange, 0.322, is one over r²SCAN's electronic permittivity of the host. The cell's charge is fixed, on a uniform background, with no correction for its images. Levels are means over the k-points, counted from the perfect crystal's valence edge. One with little share near the defect is the host's. The cell's charge bends the bands, and so shifts them by tenths of an eV or more. A route is a chain of hops that carries Cr on without end, at least partly along the named direction, and its migration barrier is its highest point over that defect's lowest form. A guest and its vacancy or extra atom travel together, within about half the cell's width, so routes on which they part are left out. Of the host's atoms only Al was sent from site to site, so forms and routes with antisites weren't sought, though any that turned up count. They could raise or lower the barrier. Each migration barrier counts from the lowest state in its own cell, so where the boundary binds the mover it can have a higher one than the crystal and still carry more.", "known_errors": "In random cases with a gap, a second search, twice as hard and on another potential, changed the easiest direction's value by 0.14 eV on average (10% of the mean value), and by over 0.1 eV in 2 of 12, and the other direction's by 0.05 eV on average (3% of the mean value), and by over 0.1 eV in 1 of 10. In tests, mostly of metals' grain boundaries, a new search in a cell of about twice the area changed the easiest direction's value by 0.15 eV on average (8% of the mean value), and by over 0.1 eV in 7 of 12, and the other direction's by 0.13 eV on average (6% of the mean value), and by over 0.1 eV in 3 of 11. One ordered boundary or interface at 0 K isn't a real one, which is more disordered and has many routes.", "lab_check": "This sort missed its lab check, of migration barriers in oxides. The mean error of r²SCAN was 2.69 eV for 6 measured activation energies, none in HfO₂ (75% of their size, with all of ours too low). Differences between movers in one oxide were off by 2.33 eV, or 166% of their measured size. A measured one can include the cost of forming the defect, which a migration barrier doesn't.", "clean_boundary": {"method": "r²SCAN", "crystal": "corundum", "disorientation_deg": 86.01, "energy_J_m2": 0.719, "excess_volume_A": -0.01, "work_of_separation_J_m2": 3.14, "roomiest_hole_radius_A": 1.93, "roomiest_hole_radius_in_the_bulk_A": 1.93, "repeat_in_coincidence_cells": 1, "found_by": "A search of 1,008 trials on interatomic potentials, ranked by the learned PET-MAD, varied the grains' slide, the boundary's number of atoms and its repeat, at the crystal's composition. r²SCAN relaxed the lowest candidates, and this is the lowest of those that ended soundly, or the simplest that ties with it."}, "gap_of_the_perfect_crystal_eV": {"r²SCAN": 7.15, "HSE06": 8.17, "DD-PBE0": 9.82, "PBEsol": 6.04}, "in_the_perfect_crystal": [{"defect": "Cr in place of Al, with one Al vacancy", "searched": {"PET-MAD": {"starts": 46, "forms": 37, "paths": 167}, "r²SCAN": {"forms": 18, "paths": 4, "further_tops_looked_at": 11}}, "forms": [{"form": "A", "Cr": {"neighbours_A": {"O": [1.85, 1.97, 1.98, 2.0, 2.01, 2.07]}, "next_atom_beyond_those_A": 2.64, "Voronoi_volume_A3": 7.9, "from_the_nearest_Al_site_A": 0.12, "Bader_charge_e": 1.86, "moment_muB": 2.67}, "emptiest_Al_site_before_it_was_emptied": {"neighbours_A": {"O": [1.86, 1.86, 1.86, 1.97, 1.97, 1.97]}, "next_atom_beyond_those_A": 2.65, "Voronoi_volume_A3": 7.2}, "nearest_atom_to_that_site_now_A": 1.92, "Cr_to_that_A": 2.67, "host_atoms_well_off_their_sites": 1, "levels": {"r²SCAN": {"highest_filled": {"eV": 2.23, "share_near_the_defect": 0.95}, "lowest_empty": {"eV": 5.65, "share_near_the_defect": 0.95}, "cell_moment_muB": 3.0}, "HSE06": {"highest_filled": {"eV": 1.7, "share_near_the_defect": 0.91}, "lowest_empty": {"eV": 7.07, "share_near_the_defect": 0.95}, "cell_moment_muB": 3.0}}, "over_the_lowest_form_eV": {"r²SCAN": 0.0}}, {"form": "B", "Cr": {"neighbours_A": {"O": [1.93, 1.94, 1.94, 1.95, 1.97, 2.02]}, "next_atom_beyond_those_A": 2.65, "Voronoi_volume_A3": 7.8, "from_the_nearest_Al_site_A": 0.05, "Bader_charge_e": 1.83, "moment_muB": 2.66}, "emptiest_Al_site_before_it_was_emptied": {"neighbours_A": {"O": [1.86, 1.86, 1.86, 1.97, 1.97, 1.97]}, "next_atom_beyond_those_A": 2.65, "Voronoi_volume_A3": 7.2}, "nearest_atom_to_that_site_now_A": 1.88, "Cr_to_that_A": 3.52, "host_atoms_well_off_their_sites": 1, "levels": {"r²SCAN": {"highest_filled": {"eV": 1.81, "share_near_the_defect": 0.95}, "lowest_empty": {"eV": 5.74, "share_near_the_defect": 0.96}, "cell_moment_muB": 3.0}, "HSE06": {"highest_filled": {"eV": 1.19, "share_near_the_defect": 0.89}, "lowest_empty": {"eV": 7.16, "share_near_the_defect": 0.95}, "cell_moment_muB": 3.0}}, "over_the_lowest_form_eV": {"r²SCAN": 0.05}}, {"form": "C", "Cr": {"neighbours_A": {"O": [1.87, 1.89, 1.98, 2.0, 2.04, 2.08]}, "next_atom_beyond_those_A": 2.6, "Voronoi_volume_A3": 7.9, "from_the_nearest_Al_site_A": 0.13, "Bader_charge_e": 1.86, "moment_muB": 2.66}, "emptiest_Al_site_before_it_was_emptied": {"neighbours_A": {"O": [1.86, 1.86, 1.86, 1.97, 1.97, 1.97]}, "next_atom_beyond_those_A": 2.65, "Voronoi_volume_A3": 7.2}, "nearest_atom_to_that_site_now_A": 2.0, "Cr_to_that_A": 2.66, "levels": {"r²SCAN": {"highest_filled": {"eV": 2.68, "share_near_the_defect": 0.96}, "lowest_empty": {"eV": 6.05, "share_near_the_defect": 0.96}, "cell_moment_muB": 3.0}}, "over_the_lowest_form_eV": {"r²SCAN": 0.73}}], "main_hops": [{"hop": 1, "between_forms": ["C", "C"], "atoms_that_move_A": [["Cr", 2.54]], "Cr_at_the_top": {"neighbours_A": {"O": [1.77, 1.77]}, "next_atom_beyond_those_A": 2.12, "Voronoi_volume_A3": 9.2, "Bader_charge_e": 1.89, "moment_muB": 2.69}, "levels": {"r²SCAN": {"highest_filled": {"eV": 2.7, "share_near_the_defect": 0.94}, "lowest_empty": {"eV": 4.05, "share_near_the_defect": 0.97}, "cell_moment_muB": 3.0}, "HSE06": {"highest_filled": {"eV": 2.12, "share_near_the_defect": 0.9}, "lowest_empty": {"eV": 5.47, "share_near_the_defect": 0.97}, "cell_moment_muB": 3.0}}, "top_over_its_two_ends_eV": {"r²SCAN": [2.27, 2.27]}, "top_over_the_lowest_form_eV": {"r²SCAN": 3.0}}], "lowest_route_in_any_direction": {"hops_in_a_repeat": 8, "repeat_A": 4.76, "highest_hop": 1, "migration_barrier_eV": {"r²SCAN": 3.0, "HSE06": 2.98, "DD-PBE0": 3.02, "PBEsol": 2.92}}}], "at_the_boundary": [{"defect": "Cr in place of Al, with one Al vacancy", "searched": {"PET-MAD": {"starts": 80, "forms": 87, "paths": 283}, "r²SCAN": {"forms": 39, "paths": 21, "further_tops_looked_at": 3}}, "forms": [{"form": "A", "Cr": {"height_A": 1.02, "neighbours_A": {"O": [1.92, 1.95, 2.01, 2.01, 2.02, 2.11]}, "next_atom_beyond_those_A": 2.67, "Voronoi_volume_A3": 8.2, "from_the_nearest_Al_site_A": 0.03, "Bader_charge_e": 1.84, "moment_muB": 2.71}, "emptiest_Al_site_before_it_was_emptied": {"height_A": 1.0, "neighbours_A": {"O": [1.86, 1.88, 1.9, 1.95, 2.0, 2.08]}, "next_atom_beyond_those_A": 2.68, "Voronoi_volume_A3": 7.5}, "nearest_atom_to_that_site_now_A": 2.03, "Cr_to_that_A": 4.74, "levels": {"r²SCAN": {"highest_filled": {"eV": 2.46, "share_near_the_defect": 0.94}, "lowest_empty": {"eV": 6.16, "share_near_the_defect": 0.95}, "cell_moment_muB": 3.0}, "HSE06": {"highest_filled": {"eV": 2.03, "share_near_the_defect": 0.81}, "lowest_empty": {"eV": 7.55, "share_near_the_defect": 0.95}, "cell_moment_muB": 3.0}}, "over_the_lowest_form_eV": {"r²SCAN": 0.0}}, {"form": "B", "Cr": {"height_A": 1.02, "neighbours_A": {"O": [1.85, 1.96, 2.0, 2.03, 2.03, 2.11]}, "next_atom_beyond_those_A": 2.64, "Voronoi_volume_A3": 8.1, "from_the_nearest_Al_site_A": 0.04, "Bader_charge_e": 1.82, "moment_muB": 2.68}, "emptiest_Al_site_before_it_was_emptied": {"height_A": 1.0, "neighbours_A": {"O": [1.86, 1.88, 1.9, 1.95, 2.0, 2.08]}, "next_atom_beyond_those_A": 2.68, "Voronoi_volume_A3": 7.5}, "nearest_atom_to_that_site_now_A": 2.03, "Cr_to_that_A": 3.5, "levels": {"r²SCAN": {"highest_filled": {"eV": 2.97, "share_near_the_defect": 0.96}, "lowest_empty": {"eV": 6.39, "share_near_the_defect": 0.96}, "cell_moment_muB": 3.0}, "HSE06": {"highest_filled": {"eV": 2.46, "share_near_the_defect": 0.94}, "lowest_empty": {"eV": 7.76, "share_near_the_defect": 0.48}, "cell_moment_muB": 3.0}}, "over_the_lowest_form_eV": {"r²SCAN": 0.03}}, {"form": "C", "Cr": {"height_A": 1.01, "neighbours_A": {"O": [1.95, 1.97, 1.99, 2.0, 2.02, 2.02]}, "next_atom_beyond_those_A": 2.63, "Voronoi_volume_A3": 8.1, "from_the_nearest_Al_site_A": 0.06, "Bader_charge_e": 1.83, "moment_muB": 2.69}, "emptiest_Al_site_before_it_was_emptied": {"height_A": 1.0, "neighbours_A": {"O": [1.86, 1.88, 1.9, 1.95, 2.0, 2.08]}, "next_atom_beyond_those_A": 2.68, "Voronoi_volume_A3": 7.5}, "nearest_atom_to_that_site_now_A": 1.97, "Cr_to_that_A": 3.49, "levels": {"r²SCAN": {"highest_filled": {"eV": 2.91, "share_near_the_defect": 0.96}, "lowest_empty": {"eV": 6.37, "share_near_the_defect": 0.96}, "cell_moment_muB": 3.0}}, "over_the_lowest_form_eV": {"r²SCAN": 0.06}}, {"form": "D", "Cr": {"height_A": 0.99, "neighbours_A": {"O": [1.91, 1.94, 1.95, 2.0, 2.06, 2.1]}, "next_atom_beyond_those_A": 2.7, "Voronoi_volume_A3": 8.1, "from_the_nearest_Al_site_A": 0.01, "Bader_charge_e": 1.85, "moment_muB": 2.69}, "emptiest_Al_site_before_it_was_emptied": {"height_A": 1.0, "neighbours_A": {"O": [1.86, 1.88, 1.9, 1.95, 2.0, 2.08]}, "next_atom_beyond_those_A": 2.68, "Voronoi_volume_A3": 7.5}, "nearest_atom_to_that_site_now_A": 1.9, "Cr_to_that_A": 3.25, "host_atoms_well_off_their_sites": 1, "levels": {"r²SCAN": {"highest_filled": {"eV": 2.85, "share_near_the_defect": 0.97}, "lowest_empty": {"eV": 6.36, "share_near_the_defect": 0.96}, "cell_moment_muB": 3.0}}, "over_the_lowest_form_eV": {"r²SCAN": 0.19}}, {"form": "E", "Cr": {"height_A": 0.11, "neighbours_A": {"O": [1.81, 1.94, 2.01, 2.03, 2.19, 2.2]}, "next_atom_beyond_those_A": 2.77, "Voronoi_volume_A3": 8.5, "from_the_nearest_Al_site_A": 1.12, "Bader_charge_e": 1.85, "moment_muB": 2.7}, "emptiest_Al_site_before_it_was_emptied": {"height_A": 1.0, "neighbours_A": {"O": [1.86, 1.88, 1.9, 1.95, 2.0, 2.08]}, "next_atom_beyond_those_A": 2.68, "Voronoi_volume_A3": 7.5}, "nearest_atom_to_that_site_now_A": 1.97, "Cr_to_that_A": 2.19, "levels": {"r²SCAN": {"highest_filled": {"eV": 3.04, "share_near_the_defect": 0.97}, "lowest_empty": {"eV": 5.73, "share_near_the_defect": 0.97}, "cell_moment_muB": 3.0}}, "over_the_lowest_form_eV": {"r²SCAN": 0.29}}, {"form": "F", "Cr": {"height_A": 0.43, "neighbours_A": {"O": [1.78, 1.93, 2.0, 2.03, 2.05]}, "next_atom_beyond_those_A": 2.52, "Voronoi_volume_A3": 9.2, "from_the_nearest_Al_site_A": 1.31, "Bader_charge_e": 1.84, "moment_muB": 2.68}, "emptiest_Al_site_before_it_was_emptied": {"height_A": 1.0, "neighbours_A": {"O": [1.86, 1.88, 1.9, 1.95, 2.0, 2.08]}, "next_atom_beyond_those_A": 2.68, "Voronoi_volume_A3": 7.5}, "nearest_atom_to_that_site_now_A": 1.87, "Cr_to_that_A": 1.87, "levels": {"r²SCAN": {"highest_filled": {"eV": 3.07, "share_near_the_defect": 0.94}, "lowest_empty": {"eV": 5.13, "share_near_the_defect": 0.97}, "cell_moment_muB": 3.0}}, "over_the_lowest_form_eV": {"r²SCAN": 1.0}}, {"form": "G", "Cr": {"height_A": 0.26, "neighbours_A": {"O": [1.83, 1.89, 1.95, 2.08]}, "next_atom_beyond_those_A": 2.51, "Voronoi_volume_A3": 9.0, "from_the_nearest_Al_site_A": 0.83, "Bader_charge_e": 1.84, "moment_muB": 2.68}, "emptiest_Al_site_before_it_was_emptied": {"height_A": 1.0, "neighbours_A": {"O": [1.86, 1.88, 1.9, 1.95, 2.0, 2.08]}, "next_atom_beyond_those_A": 2.68, "Voronoi_volume_A3": 7.5}, "nearest_atom_to_that_site_now_A": 2.01, "Cr_to_that_A": 2.46, "levels": {"r²SCAN": {"highest_filled": {"eV": 3.12, "share_near_the_defect": 0.95}, "lowest_empty": {"eV": 5.16, "share_near_the_defect": 0.97}, "cell_moment_muB": 3.0}}, "over_the_lowest_form_eV": {"r²SCAN": 1.37}}], "main_hops": [{"hop": 1, "between_forms": ["F", "G"], "atoms_that_move_A": [["Cr", 1.15]], "Cr_at_the_top": {"height_A": 0.05, "neighbours_A": {"O": [1.75, 1.91, 1.94, 1.97]}, "next_atom_beyond_those_A": 2.48, "Voronoi_volume_A3": 9.7, "Bader_charge_e": 1.81, "moment_muB": 2.7}, "levels": {"r²SCAN": {"highest_filled": {"eV": 3.48, "share_near_the_defect": 0.96}, "lowest_empty": {"eV": 4.91, "share_near_the_defect": 0.96}, "cell_moment_muB": 3.0}, "HSE06": {"highest_filled": {"eV": 2.81, "share_near_the_defect": 0.94}, "lowest_empty": {"eV": 6.29, "share_near_the_defect": 0.96}, "cell_moment_muB": 3.0}}, "top_over_its_two_ends_eV": {"r²SCAN": [0.7, 0.33]}, "top_over_the_lowest_form_eV": {"r²SCAN": 1.7}}, {"hop": 2, "between_forms": ["one that isn't listed", "one that isn't listed"], "atoms_that_move_A": [["Al", 2.27]], "Al_at_the_top": {"height_A": 1.71, "neighbours_A": {"O": [1.68, 1.68, 1.68]}, "next_atom_beyond_those_A": 2.73, "Voronoi_volume_A3": 9.4, "Bader_charge_e": 2.57, "moment_muB": 0.01}, "levels": {"r²SCAN": {"highest_filled": {"eV": 2.35, "share_near_the_defect": 0.97}, "lowest_empty": {"eV": 6.07, "share_near_the_defect": 0.96}, "cell_moment_muB": 3.0}}, "top_over_the_lowest_form_eV": {"r²SCAN": 2.25}}, {"hop": 3, "between_forms": ["E", "D"], "atoms_that_move_A": [["Cr", 2.18], ["Al", 1.45]], "Cr_at_the_top": {"height_A": 0.54, "neighbours_A": {"O": [1.78, 1.84, 1.86, 1.96]}, "next_atom_beyond_those_A": 2.7, "Voronoi_volume_A3": 9.4, "Bader_charge_e": 1.81, "moment_muB": 2.66}, "levels": {"r²SCAN": {"highest_filled": {"eV": 3.35, "share_near_the_defect": 0.97}, "lowest_empty": {"eV": 5.11, "share_near_the_defect": 0.98}, "cell_moment_muB": 3.0}, "HSE06": {"highest_filled": {"eV": 2.67, "share_near_the_defect": 0.95}, "lowest_empty": {"eV": 6.5, "share_near_the_defect": 0.98}, "cell_moment_muB": 3.0}}, "top_over_its_two_ends_eV": {"r²SCAN": [2.05, 2.15]}, "top_over_the_lowest_form_eV": {"r²SCAN": 2.34}}], "lowest_route_along_[2-1-10]": {"hops_in_a_repeat": 20, "repeat_A": {"[2-1-10]": 4.76, "[01-1-1]": 0.0}, "highest_hop": 1, "migration_barrier_eV": {"r²SCAN": 1.7, "HSE06": 1.64, "DD-PBE0": 1.71, "PBEsol": 1.52}}, "lowest_route_along_[01-1-1]": {"hops_in_a_repeat": 18, "repeat_A": {"[2-1-10]": 0.0, "[01-1-1]": 5.13}, "highest_hop": 3, "migration_barrier_eV": {"r²SCAN": 2.34, "HSE06": 2.28, "DD-PBE0": 2.37, "PBEsol": 2.16}}}], "result": {"in the perfect crystal": {"migration_barrier_eV": {"r²SCAN": 3.0, "HSE06": 2.98, "DD-PBE0": 3.02, "PBEsol": 2.92}}, "along [2-1-10]": {"migration_barrier_eV": {"r²SCAN": 1.7, "HSE06": 1.64, "DD-PBE0": 1.71, "PBEsol": 1.52}}, "along [01-1-1]": {"migration_barrier_eV": {"r²SCAN": 2.34, "HSE06": 2.28, "DD-PBE0": 2.37, "PBEsol": 2.16}}, "easiest_direction_less_the_perfect_crystal_eV": {"r²SCAN": -1.3, "HSE06": -1.34, "DD-PBE0": -1.32, "PBEsol": -1.39}, "agreement": "The methods agree on the sign. In r²SCAN, HSE06, DD-PBE0 and PBEsol the migration barrier is lower along the boundary. They span 0.09 eV, or 6% of the largest. A charged cell gives no segregation energy, so this doesn't say whether the boundary carries more or less than the crystal. A barrier can be higher only because the defect is bound.", "log10_rates": {"about": "The common logarithm of (kT/h) exp(−E/kT), per second, with that migration barrier as E. The prefactor is assumed, and entropies and correlation are left out, so it may be off by a few powers of ten. It's for a defect that is already there.", "at_400_C": {"easiest direction": {"r²SCAN": 0.4, "HSE06": 0.9, "DD-PBE0": 0.3, "PBEsol": 1.8, "spread": 1.5}, "perfect crystal": {"r²SCAN": -9.3, "HSE06": -9.2, "DD-PBE0": -9.5, "PBEsol": -8.7, "spread": 0.8}}, "at_1000_C": {"easiest direction": {"r²SCAN": 6.7, "HSE06": 6.9, "DD-PBE0": 6.7, "PBEsol": 7.4, "spread": 0.7}, "perfect crystal": {"r²SCAN": 1.5, "HSE06": 1.6, "DD-PBE0": 1.5, "PBEsol": 1.9, "spread": 0.4}}}}, "structures": {"of": "Cr in place of Al, with one Al vacancy, at the boundary, relaxed in r²SCAN", "cell_A": [[9.519, 5.1299, 0.0], [0.0, 10.2597, 0.0], [0.0, 0.0, 34.7817]], "boundary_at_z_A": 17.39, "symbols": "O O O O O O O O O O O O O O O O O O O O O O O O O O O O O O O O Al Al Al Al Al Al Al Al Al Al Al Al Al Al Al Al O O O O O O O O O O O O O O O O O O O O O O O O O O O O O O O O O O O O O O O O O O O O O O O O O O O O O O O O O O O O O O O O O O O O O O O O O O O O O O O O O O O O O O O O O O O O O O O O O O O O O O O O O O O O O O O O O O O O O O O O O O O O O O O O O O O O O O O O O O O O O O O O O O O O O O O O O O O O O O O O O O O O O O O O O O O O O O O O O O O O O O O O O O O O O O O O O O O O O O O O O O O O O O O O Al Al Al Al Al Al Al Al Al Al Al Al Al Al Al Al Al Al Al Al Al Al Al Al Al Al Al Al Al Al Al Al Al Al Al Al Al Al Al Al Al Al Al Al Al Al Al Al Al Al Al Al Al Al Al Al Al Al Al Al Al Al Al Al Al Al Al Al Al Al Al Al Al Al Al Al Al Al Al Al Al Al Al Al Al Al Al Al Al Al Al Al Al Al Al Al Al Al Al Al Al Al Al Al Al Al Al Al Al Al Al Al Al Al Al Al Al Al Al Al Al Al Al Al Al Al Al Al Al Al Al Al Al Al Al Al Al Al Al Al Al Al Cr", "lowest_form_A": [[0.5, 3.77, 0.65], [4.26, 1.21, 0.65], [2.63, 4.59, 1.75], [2.13, 2.02, 1.75], [4.51, 2.02, 33.03], [0.25, 4.59, 33.03], [2.88, 3.77, 34.13], [1.88, 1.21, 34.13], [0.5, 8.9, 0.65], [4.26, 6.34, 0.65], [2.63, 9.72, 1.75], [2.13, 7.15, 1.75], [4.51, 7.15, 33.03], [0.25, 9.72, 33.03], [2.88, 8.9, 34.13], [1.88, 6.34, 34.13], [5.26, 8.9, 0.65], [9.02, 6.34, 0.65], [7.39, 9.72, 1.75], [6.89, 7.15, 1.75], [9.27, 7.15, 33.03], [5.01, 9.72, 33.03], [7.64, 8.9, 34.13], [6.64, 6.34, 34.13], [5.26, 14.03, 0.65], [9.02, 11.47, 0.65], [7.39, 14.85, 1.75], [6.89, 12.28, 1.75], [9.27, 12.28, 33.03], [5.01, 14.85, 33.03], [7.64, 14.03, 34.13], [6.64, 11.47, 34.13], [3.55, 3.13, 1.0], [1.21, 0.56, 1.0], [3.59, 0.56, 33.78], [1.17, 3.13, 33.78], [3.55, 8.26, 1.0], [1.21, 5.69, 1.0], [3.59, 5.69, 33.78], [1.17, 8.26, 33.78], [8.31, 8.26, 1.0], [5.97, 5.69, 1.0], [8.35, 5.69, 33.78], [5.93, 8.26, 33.78], [8.31, 13.39, 1.0], [5.97, 10.82, 1.0], [8.35, 10.82, 33.78], [5.93, 13.39, 33.78], [0.46, 0.1, 2.78], [4.3, 2.67, 2.78], [2.84, 0.97, 4.14], [1.92, 3.53, 4.14], [0.27, 1.65, 5.19], [4.49, 4.22, 5.19], [1.92, 4.89, 6.26], [2.85, 2.32, 6.26], [4.3, 0.61, 7.6], [0.46, 3.18, 7.6], [2.11, 1.3, 8.66], [2.65, 3.86, 8.66], [0.47, 4.53, 9.74], [4.3, 1.96, 9.73], [2.83, 0.26, 11.08], [1.93, 2.82, 11.08], [4.48, 3.53, 12.09], [0.27, 0.94, 12.14], [1.94, 4.17, 13.2], [2.85, 1.6, 13.22], [4.3, 5.07, 14.59], [0.45, 2.49, 14.58], [2.11, 0.51, 15.58], [2.68, 3.15, 15.58], [4.11, 1.23, 16.76], [0.49, 3.95, 16.74], [1.88, 1.28, 18.12], [2.85, 3.9, 18.05], [0.25, 3.09, 19.17], [4.5, 0.52, 19.2], [2.82, 2.46, 20.23], [1.93, 5.02, 20.2], [0.46, 1.58, 21.58], [4.3, 4.15, 21.57], [2.65, 0.92, 22.64], [2.11, 3.49, 22.64], [4.3, 2.8, 23.71], [0.45, 0.24, 23.71], [1.92, 1.95, 25.05], [2.84, 4.51, 25.05], [4.49, 1.28, 26.12], [0.27, 3.84, 26.12], [2.84, 3.16, 27.18], [1.92, 0.6, 27.18], [0.46, 2.31, 28.52], [4.29, 4.88, 28.52], [2.11, 4.2, 29.59], [2.65, 1.64, 29.59], [4.3, 3.53, 30.64], [0.46, 0.96, 30.64], [1.92, 2.66, 32.0], [2.84, 0.1, 32.0], [0.46, 5.23, 2.78], [4.3, 7.8, 2.78], [2.84, 6.1, 4.14], [1.92, 8.66, 4.14], [0.27, 6.78, 5.19], [4.49, 9.34, 5.19], [1.92, 10.02, 6.26], [2.85, 7.45, 6.26], [4.3, 5.74, 7.6], [0.46, 8.31, 7.6], [2.11, 6.43, 8.66], [2.65, 8.99, 8.66], [0.46, 9.66, 9.74], [4.3, 7.1, 9.74], [2.83, 5.4, 11.08], [1.92, 7.95, 11.08], [4.49, 8.64, 12.15], [0.27, 6.07, 12.14], [1.92, 9.29, 13.21], [2.83, 6.74, 13.22], [4.32, 10.17, 14.57], [0.44, 7.6, 14.6], [2.13, 5.69, 15.63], [2.62, 8.25, 15.62], [4.24, 6.55, 16.74], [0.5, 9.05, 16.74], [1.87, 6.48, 18.05], [2.87, 9.02, 18.07], [0.24, 8.23, 19.17], [4.49, 5.66, 19.16], [2.82, 7.58, 20.21], [1.93, 10.13, 20.23], [0.46, 6.71, 21.57], [4.29, 9.27, 21.59], [2.65, 6.05, 22.64], [2.1, 8.61, 22.65], [4.3, 7.93, 23.71], [0.46, 5.37, 23.7], [1.92, 7.08, 25.05], [2.84, 9.64, 25.05], [4.49, 6.41, 26.12], [0.27, 8.97, 26.12], [2.84, 8.29, 27.18], [1.92, 5.73, 27.18], [0.46, 7.44, 28.52], [4.29, 10.01, 28.52], [2.11, 9.33, 29.59], [2.65, 6.77, 29.59], [4.3, 8.66, 30.64], [0.46, 6.09, 30.64], [1.92, 7.79, 32.0], [2.84, 5.23, 32.0], [5.22, 5.23, 2.78], [9.06, 7.8, 2.78], [7.6, 6.1, 4.14], [6.68, 8.66, 4.14], [5.03, 6.78, 5.19], [9.25, 9.34, 5.19], [6.67, 10.02, 6.26], [7.61, 7.45, 6.26], [9.07, 5.74, 7.6], [5.22, 8.31, 7.6], [6.87, 6.43, 8.66], [7.41, 8.99, 8.66], [5.23, 9.66, 9.74], [9.06, 7.1, 9.73], [7.6, 5.39, 11.07], [6.69, 7.95, 11.08], [9.26, 8.64, 12.15], [5.03, 6.08, 12.14], [6.68, 9.29, 13.21], [7.6, 6.74, 13.2], [9.12, 10.15, 14.56], [5.21, 7.62, 14.58], [6.88, 5.68, 15.61], [7.4, 8.19, 15.63], [8.97, 6.42, 16.76], [5.26, 9.02, 16.73], [6.63, 6.46, 18.06], [7.65, 8.98, 18.06], [5.0, 8.23, 19.16], [9.26, 5.66, 19.18], [7.59, 7.56, 20.21], [6.7, 10.1, 20.3], [5.22, 6.71, 21.57], [9.06, 9.27, 21.58], [7.41, 6.05, 22.64], [6.87, 8.6, 22.66], [9.07, 7.93, 23.71], [5.21, 5.37, 23.7], [6.67, 7.07, 25.05], [7.6, 9.64, 25.05], [9.25, 6.41, 26.12], [5.03, 8.97, 26.12], [7.6, 8.29, 27.18], [6.68, 5.73, 27.18], [5.22, 7.44, 28.52], [9.05, 10.01, 28.52], [6.87, 9.33, 29.59], [7.41, 6.77, 29.59], [9.06, 8.66, 30.64], [5.22, 6.09, 30.64], [6.68, 7.79, 32.0], [7.6, 5.23, 32.0], [5.22, 10.36, 2.78], [9.06, 12.93, 2.78], [7.6, 11.23, 4.14], [6.68, 13.79, 4.14], [5.03, 11.91, 5.19], [9.25, 14.47, 5.19], [6.67, 15.15, 6.26], [7.61, 12.58, 6.26], [9.06, 10.87, 7.6], [5.22, 13.44, 7.6], [6.87, 11.56, 8.66], [7.41, 14.12, 8.66], [5.23, 14.8, 9.73], [9.06, 12.22, 9.74], [7.6, 10.51, 11.08], [6.69, 13.08, 11.06], [9.25, 13.76, 12.15], [5.03, 11.2, 12.13], [6.67, 14.44, 13.18], [7.6, 11.85, 13.21], [9.1, 15.35, 14.55], [5.18, 12.8, 14.46], [6.99, 10.7, 15.61], [7.49, 13.5, 15.52], [9.02, 11.63, 16.74], [5.2, 14.36, 16.76], [6.7, 11.44, 18.23], [7.63, 14.14, 18.06], [5.0, 13.33, 19.16], [9.28, 10.78, 19.17], [7.58, 12.73, 20.25], [6.68, 15.27, 20.2], [5.22, 11.84, 21.59], [9.05, 14.41, 21.58], [7.41, 11.18, 22.67], [6.86, 13.75, 22.65], [9.06, 13.06, 23.71], [5.21, 10.49, 23.71], [6.67, 12.21, 25.05], [7.6, 14.77, 25.05], [9.25, 11.54, 26.12], [5.03, 14.1, 26.12], [7.6, 13.42, 27.18], [6.68, 10.86, 27.18], [5.22, 12.57, 28.52], [9.05, 15.14, 28.52], [6.87, 14.46, 29.59], [7.41, 11.9, 29.59], [9.06, 13.79, 30.64], [5.22, 11.22, 30.64], [6.68, 12.92, 32.0], [7.6, 10.36, 32.0], [1.18, 3.45, 2.46], [3.58, 0.88, 2.46], [1.19, 0.19, 4.51], [3.57, 2.76, 4.51], [1.19, 3.09, 5.93], [3.57, 0.52, 5.93], [1.19, 4.97, 8.0], [3.57, 2.4, 8.0], [3.57, 0.17, 9.42], [1.19, 2.73, 9.42], [3.57, 2.05, 11.49], [1.2, 4.61, 11.49], [3.6, 4.93, 12.92], [1.21, 2.36, 12.9], [3.73, 1.71, 15.02], [1.21, 4.26, 14.93], [3.55, 4.6, 16.39], [1.15, 4.55, 18.38], [3.65, 1.94, 18.31], [1.21, 1.66, 19.84], [3.56, 4.21, 19.81], [1.19, 4.92, 21.87], [3.57, 2.35, 21.88], [1.19, 2.03, 23.3], [3.57, 4.59, 23.3], [3.57, 2.72, 25.37], [1.19, 0.15, 25.37], [1.19, 2.39, 26.79], [3.57, 4.95, 26.79], [3.57, 3.08, 28.86], [1.19, 0.51, 28.86], [3.57, 0.19, 30.28], [1.19, 2.75, 30.28], [3.56, 3.45, 32.33], [1.2, 0.88, 32.33], [1.18, 8.58, 2.46], [3.58, 6.01, 2.46], [1.19, 5.32, 4.51], [3.57, 7.89, 4.51], [1.19, 8.22, 5.93], [3.57, 5.65, 5.93], [1.19, 10.1, 8.0], [3.57, 7.54, 8.0], [3.57, 5.3, 9.42], [1.19, 7.86, 9.42], [3.56, 7.18, 11.49], [1.19, 9.74, 11.48], [3.57, 10.09, 12.92], [1.17, 7.5, 12.92], [3.58, 6.83, 14.94], [1.17, 9.37, 14.94], [1.18, 7.14, 16.37], [3.55, 9.73, 16.4], [1.16, 9.69, 18.38], [3.58, 7.14, 18.37], [1.18, 6.8, 19.81], [3.57, 9.36, 19.83], [1.18, 10.04, 21.88], [3.56, 7.48, 21.88], [1.18, 7.15, 23.31], [3.56, 9.72, 23.31], [3.57, 7.84, 25.37], [1.19, 5.28, 25.37], [1.19, 7.52, 26.79], [3.57, 10.08, 26.79], [3.57, 8.21, 28.86], [1.19, 5.64, 28.86], [3.57, 5.32, 30.28], [1.19, 7.88, 30.28], [3.56, 8.57, 32.33], [1.2, 6.01, 32.33], [5.94, 8.58, 2.46], [8.33, 6.01, 2.46], [5.95, 5.32, 4.51], [8.33, 7.89, 4.51], [5.95, 8.22, 5.93], [8.33, 5.65, 5.93], [5.95, 10.1, 8.0], [8.33, 7.54, 8.0], [8.33, 5.3, 9.41], [5.95, 7.86, 9.42], [8.33, 7.18, 11.48], [5.96, 9.74, 11.49], [8.34, 10.08, 12.93], [5.95, 7.51, 12.91], [8.32, 6.78, 14.94], [5.96, 9.42, 14.97], [5.97, 7.11, 16.38], [8.29, 9.68, 16.35], [5.95, 9.75, 18.3], [8.34, 7.12, 18.39], [5.94, 6.79, 19.81], [8.3, 9.36, 19.83], [5.94, 10.04, 21.91], [8.32, 7.48, 21.88], [5.94, 7.15, 23.31], [8.34, 9.72, 23.31], [8.33, 7.84, 25.37], [5.95, 5.28, 25.37], [5.95, 7.52, 26.79], [8.33, 10.08, 26.79], [8.33, 8.21, 28.86], [5.95, 5.64, 28.86], [8.33, 5.32, 30.28], [5.95, 7.88, 30.28], [8.32, 8.57, 32.33], [5.96, 6.01, 32.33], [5.94, 13.71, 2.46], [8.33, 11.14, 2.46], [5.95, 10.45, 4.51], [8.33, 13.02, 4.51], [5.95, 13.35, 5.93], [8.33, 10.78, 5.93], [5.95, 15.23, 8.0], [8.33, 12.66, 8.0], [8.33, 10.43, 9.42], [5.95, 12.99, 9.41], [8.32, 12.3, 11.49], [5.96, 14.88, 11.48], [8.31, 15.19, 12.91], [5.95, 12.66, 12.89], [8.18, 11.97, 15.03], [5.94, 14.36, 15.06], [8.3, 14.82, 16.39], [5.91, 14.76, 18.34], [8.27, 12.22, 18.32], [5.98, 11.88, 19.84], [8.31, 14.47, 19.82], [5.95, 15.18, 21.87], [8.33, 12.61, 21.89], [5.95, 12.29, 23.31], [8.33, 14.85, 23.31], [8.33, 12.98, 25.37], [5.95, 10.41, 25.38], [5.95, 12.65, 26.79], [8.33, 15.22, 26.79], [8.33, 13.34, 28.86], [5.95, 10.77, 28.86], [8.33, 10.45, 30.28], [5.95, 13.01, 30.28], [8.32, 13.7, 32.33], [5.96, 11.14, 32.33], [1.23, 2.02, 16.38]], "top_of_the_easiest_route_A": [[0.5, 3.77, 0.65], [4.26, 1.21, 0.65], [2.63, 4.59, 1.75], [2.13, 2.02, 1.75], [4.51, 2.02, 33.03], [0.25, 4.59, 33.03], [2.88, 3.77, 34.13], [1.88, 1.21, 34.13], [0.5, 8.9, 0.65], [4.26, 6.34, 0.65], [2.63, 9.72, 1.75], [2.13, 7.15, 1.75], [4.51, 7.15, 33.03], [0.25, 9.72, 33.03], [2.88, 8.9, 34.13], [1.88, 6.34, 34.13], [5.26, 8.9, 0.65], [9.02, 6.34, 0.65], [7.39, 9.72, 1.75], [6.89, 7.15, 1.75], [9.27, 7.15, 33.03], [5.01, 9.72, 33.03], [7.64, 8.9, 34.13], [6.64, 6.34, 34.13], [5.26, 14.03, 0.65], [9.02, 11.47, 0.65], [7.39, 14.85, 1.75], [6.89, 12.28, 1.75], [9.27, 12.28, 33.03], [5.01, 14.85, 33.03], [7.64, 14.03, 34.13], [6.64, 11.47, 34.13], [3.55, 3.13, 1.0], [1.21, 0.56, 1.0], [3.59, 0.56, 33.78], [1.17, 3.13, 33.78], [3.55, 8.26, 1.0], [1.21, 5.69, 1.0], [3.59, 5.69, 33.78], [1.17, 8.26, 33.78], [8.31, 8.26, 1.0], [5.97, 5.69, 1.0], [8.35, 5.69, 33.78], [5.93, 8.26, 33.78], [8.31, 13.39, 1.0], [5.97, 10.82, 1.0], [8.35, 10.82, 33.78], [5.93, 13.39, 33.78], [0.46, 0.1, 2.78], [4.3, 2.66, 2.78], [2.84, 0.96, 4.14], [1.93, 3.53, 4.14], [0.28, 1.64, 5.19], [4.5, 4.21, 5.19], [1.92, 4.88, 6.26], [2.85, 2.32, 6.26], [4.32, 0.6, 7.6], [0.47, 3.17, 7.6], [2.12, 1.29, 8.66], [2.66, 3.85, 8.66], [0.49, 4.53, 9.73], [4.31, 1.96, 9.72], [2.85, 0.24, 11.06], [1.95, 2.81, 11.07], [4.51, 3.49, 12.13], [0.29, 0.94, 12.13], [1.95, 4.15, 13.22], [2.86, 1.58, 13.18], [4.33, 5.05, 14.56], [0.45, 2.53, 14.48], [2.29, 0.46, 15.63], [2.81, 3.12, 15.65], [4.38, 1.2, 16.56], [0.44, 4.1, 16.76], [1.75, 1.19, 18.22], [2.78, 4.01, 18.01], [0.22, 3.1, 19.16], [4.57, 0.46, 19.14], [2.74, 2.54, 20.34], [1.9, 5.04, 20.19], [0.44, 1.59, 21.6], [4.27, 4.17, 21.61], [2.63, 0.93, 22.67], [2.08, 3.52, 22.7], [4.29, 2.81, 23.72], [0.43, 0.24, 23.72], [1.9, 1.96, 25.06], [2.83, 4.53, 25.06], [4.48, 1.29, 26.12], [0.26, 3.86, 26.12], [2.82, 3.17, 27.18], [1.91, 0.6, 27.18], [0.46, 2.32, 28.52], [4.28, 4.88, 28.52], [2.1, 4.21, 29.6], [2.64, 1.64, 29.59], [4.3, 3.53, 30.64], [0.45, 0.96, 30.64], [1.92, 2.66, 32.0], [2.84, 0.1, 32.0], [0.46, 5.23, 2.78], [4.3, 7.8, 2.78], [2.84, 6.09, 4.14], [1.93, 8.66, 4.14], [0.28, 6.77, 5.19], [4.5, 9.34, 5.19], [1.92, 10.01, 6.26], [2.85, 7.45, 6.26], [4.32, 5.73, 7.6], [0.47, 8.3, 7.6], [2.12, 6.42, 8.66], [2.66, 8.98, 8.66], [0.48, 9.65, 9.73], [4.31, 7.08, 9.73], [2.85, 5.38, 11.07], [1.94, 7.94, 11.08], [4.52, 8.61, 12.11], [0.29, 6.07, 12.15], [1.93, 9.29, 13.21], [2.86, 6.73, 13.2], [4.38, 10.1, 14.46], [0.46, 7.61, 14.58], [2.15, 5.66, 15.6], [2.64, 8.2, 15.62], [4.27, 6.47, 16.72], [0.5, 9.03, 16.73], [1.86, 6.51, 18.04], [2.87, 9.01, 18.05], [0.22, 8.24, 19.17], [4.47, 5.66, 19.16], [2.81, 7.6, 20.2], [1.91, 10.13, 20.26], [0.44, 6.72, 21.57], [4.28, 9.28, 21.58], [2.62, 6.07, 22.64], [2.09, 8.62, 22.65], [4.29, 7.94, 23.71], [0.43, 5.39, 23.71], [1.9, 7.09, 25.05], [2.83, 9.65, 25.05], [4.48, 6.42, 26.13], [0.26, 8.98, 26.12], [2.82, 8.3, 27.18], [1.91, 5.74, 27.18], [0.46, 7.45, 28.52], [4.28, 10.01, 28.52], [2.1, 9.34, 29.6], [2.64, 6.78, 29.59], [4.3, 8.66, 30.64], [0.45, 6.1, 30.64], [1.92, 7.8, 32.0], [2.84, 5.23, 32.0], [5.22, 5.23, 2.78], [9.06, 7.8, 2.78], [7.6, 6.1, 4.14], [6.68, 8.66, 4.14], [5.04, 6.77, 5.19], [9.26, 9.34, 5.19], [6.68, 10.01, 6.26], [7.61, 7.45, 6.26], [9.07, 5.74, 7.6], [5.23, 8.3, 7.6], [6.88, 6.42, 8.66], [7.42, 8.98, 8.66], [5.24, 9.65, 9.72], [9.07, 7.09, 9.73], [7.61, 5.38, 11.07], [6.71, 7.94, 11.07], [9.27, 8.65, 12.1], [5.05, 6.06, 12.14], [6.71, 9.28, 13.2], [7.64, 6.72, 13.21], [9.08, 10.18, 14.58], [5.23, 7.58, 14.56], [6.84, 5.65, 15.59], [7.4, 8.24, 15.62], [8.87, 6.36, 16.77], [5.27, 8.99, 16.71], [6.61, 6.47, 18.07], [7.6, 9.05, 18.05], [4.99, 8.2, 19.16], [9.22, 5.65, 19.23], [7.57, 7.6, 20.21], [6.7, 10.15, 20.21], [5.2, 6.73, 21.58], [9.05, 9.28, 21.57], [7.39, 6.06, 22.65], [6.85, 8.63, 22.64], [9.04, 7.94, 23.71], [5.19, 5.38, 23.72], [6.66, 7.09, 25.05], [7.59, 9.65, 25.05], [9.23, 6.42, 26.12], [5.02, 8.98, 26.12], [7.58, 8.3, 27.18], [6.67, 5.74, 27.18], [5.22, 7.45, 28.52], [9.04, 10.01, 28.52], [6.86, 9.34, 29.59], [7.4, 6.78, 29.59], [9.05, 8.66, 30.64], [5.21, 6.1, 30.64], [6.68, 7.8, 32.0], [7.6, 5.23, 32.0], [5.22, 10.36, 2.78], [9.06, 12.92, 2.78], [7.6, 11.22, 4.14], [6.68, 13.79, 4.14], [5.04, 11.9, 5.19], [9.26, 14.47, 5.19], [6.68, 15.14, 6.26], [7.61, 12.58, 6.26], [9.07, 10.87, 7.6], [5.23, 13.43, 7.6], [6.88, 11.55, 8.66], [7.42, 14.11, 8.66], [5.24, 14.78, 9.73], [9.07, 12.22, 9.73], [7.62, 10.52, 11.07], [6.7, 13.07, 11.07], [9.26, 13.76, 12.15], [5.05, 11.19, 12.11], [6.7, 14.42, 13.2], [7.62, 11.86, 13.21], [9.1, 15.3, 14.58], [5.23, 12.72, 14.53], [6.9, 10.8, 15.61], [7.38, 13.38, 15.62], [8.99, 11.68, 16.74], [5.23, 14.15, 16.74], [6.63, 11.64, 18.03], [7.62, 14.17, 18.06], [5.05, 13.48, 19.25], [9.24, 10.81, 19.16], [7.56, 12.72, 20.19], [6.68, 15.32, 20.23], [5.19, 11.85, 21.57], [9.03, 14.41, 21.59], [7.39, 11.19, 22.64], [6.84, 13.75, 22.64], [9.04, 13.07, 23.71], [5.2, 10.51, 23.71], [6.66, 12.22, 25.05], [7.58, 14.78, 25.05], [9.24, 11.55, 26.12], [5.02, 14.12, 26.12], [7.58, 13.43, 27.18], [6.67, 10.87, 27.18], [5.22, 12.58, 28.52], [9.04, 15.14, 28.52], [6.86, 14.47, 29.59], [7.4, 11.9, 29.59], [9.05, 13.79, 30.64], [5.21, 11.22, 30.64], [6.68, 12.92, 32.0], [7.6, 10.36, 32.0], [1.19, 3.45, 2.45], [3.58, 0.88, 2.45], [1.2, 0.19, 4.51], [3.57, 2.76, 4.51], [1.2, 3.08, 5.93], [3.58, 0.52, 5.93], [1.2, 4.96, 7.99], [3.58, 2.4, 7.99], [3.59, 0.16, 9.4], [1.2, 2.73, 9.41], [3.58, 2.04, 11.46], [1.21, 4.61, 11.48], [3.58, 4.92, 12.9], [1.2, 2.38, 12.89], [3.6, 1.59, 14.86], [1.17, 4.12, 15.07], [3.58, 4.67, 16.38], [1.09, 4.58, 18.37], [1.23, 1.69, 19.89], [3.54, 4.13, 19.79], [1.18, 4.92, 21.87], [3.54, 2.38, 21.91], [1.17, 2.04, 23.32], [3.55, 4.61, 23.31], [3.55, 2.73, 25.38], [1.18, 0.16, 25.37], [1.18, 2.4, 26.79], [3.55, 4.96, 26.79], [3.56, 3.08, 28.85], [1.18, 0.52, 28.86], [3.56, 0.19, 30.27], [1.18, 2.76, 30.28], [3.56, 3.45, 32.33], [1.19, 0.88, 32.33], [1.19, 8.58, 2.45], [3.58, 6.01, 2.45], [1.2, 5.32, 4.51], [3.57, 7.88, 4.51], [1.2, 8.21, 5.93], [3.58, 5.65, 5.92], [1.2, 10.09, 7.99], [3.58, 7.53, 7.99], [3.58, 5.29, 9.41], [1.21, 7.86, 9.41], [3.58, 7.16, 11.47], [1.2, 9.73, 11.48], [3.59, 10.03, 12.85], [1.2, 7.51, 12.92], [3.58, 6.81, 14.92], [1.21, 9.44, 14.99], [1.2, 7.12, 16.39], [3.57, 9.63, 16.39], [1.13, 9.71, 18.37], [3.57, 7.13, 18.41], [1.18, 6.81, 19.83], [3.55, 9.42, 19.82], [1.17, 10.05, 21.91], [3.55, 7.5, 21.87], [1.16, 7.16, 23.3], [3.56, 9.73, 23.31], [3.55, 7.86, 25.37], [1.17, 5.29, 25.37], [1.18, 7.53, 26.79], [3.56, 10.09, 26.79], [3.56, 8.21, 28.85], [1.18, 5.65, 28.86], [3.56, 5.32, 30.27], [1.18, 7.88, 30.28], [3.56, 8.58, 32.33], [1.19, 6.01, 32.33], [5.95, 8.58, 2.45], [8.34, 6.01, 2.45], [5.96, 5.32, 4.51], [8.33, 7.89, 4.51], [5.96, 8.21, 5.92], [8.34, 5.65, 5.93], [5.96, 10.09, 7.99], [8.35, 7.53, 7.99], [8.34, 5.29, 9.41], [5.96, 7.85, 9.41], [8.35, 7.17, 11.48], [5.98, 9.73, 11.47], [8.37, 10.06, 12.91], [5.99, 7.48, 12.9], [8.49, 6.83, 15.04], [5.97, 9.35, 14.93], [6.01, 7.1, 16.39], [8.28, 9.71, 16.41], [5.9, 9.67, 18.41], [8.4, 7.06, 18.35], [5.95, 6.8, 19.83], [8.3, 9.35, 19.82], [5.94, 10.07, 21.85], [8.31, 7.49, 21.88], [5.93, 7.17, 23.3], [8.32, 9.73, 23.3], [8.31, 7.86, 25.37], [5.93, 5.29, 25.37], [5.94, 7.53, 26.79], [8.32, 10.09, 26.79], [8.32, 8.22, 28.85], [5.94, 5.65, 28.85], [8.32, 5.32, 30.27], [5.94, 7.89, 30.28], [8.32, 8.58, 32.33], [5.95, 6.01, 32.33], [5.95, 13.71, 2.45], [8.34, 11.14, 2.45], [5.96, 10.45, 4.51], [8.33, 13.02, 4.51], [5.96, 13.34, 5.92], [8.34, 10.78, 5.93], [5.96, 15.22, 7.99], [8.34, 12.66, 7.99], [8.35, 10.42, 9.41], [5.96, 12.98, 9.41], [8.35, 12.3, 11.48], [5.97, 14.86, 11.47], [8.35, 15.22, 12.92], [5.97, 12.62, 12.88], [8.35, 11.94, 14.95], [5.95, 14.49, 14.93], [5.99, 12.26, 16.4], [8.3, 14.87, 16.43], [5.9, 14.82, 18.41], [8.32, 12.28, 18.4], [5.8, 11.96, 19.75], [8.29, 14.5, 19.86], [5.91, 15.19, 21.88], [8.29, 12.62, 21.86], [5.92, 12.29, 23.3], [8.3, 14.86, 23.31], [8.31, 12.98, 25.37], [5.94, 10.42, 25.37], [5.94, 12.66, 26.79], [8.31, 15.22, 26.79], [8.32, 13.34, 28.85], [5.94, 10.78, 28.85], [8.32, 10.45, 30.27], [5.94, 13.02, 30.27], [8.32, 13.71, 32.33], [5.95, 11.14, 32.33], [2.91, 2.16, 17.34]]}, "run_times": ["search for forms and paths on the learned potential PET-MAD, 2 runs (399 atoms): 182 to 14,336 s each on 16 vCPUs (AMD EPYC).", "r²SCAN relaxations of forms, paths and saddles in the DFT code, 75 runs (399 atoms): 508 to 4,705 s each on 16 vCPUs (AMD EPYC, Intel Xeon).", "search for forms and paths on the learned potential PET-MAD, 14 runs (269 to 399 atoms): 4 to 14,530 s each on 8 vCPUs (AMD EPYC, Intel Xeon).", "r²SCAN single point, with a search for lower electronic states, in the DFT code, 6 runs (399 atoms): 38 to 58 s each on one H200.", "r²SCAN single point, with a search for lower electronic states, in the DFT code, 4 runs (399 atoms): 41 to 60 s each on one H100.", "HSE06 stresses of the perfect crystal, for its lattice, in the DFT code (10 atoms): 20 s on 16 vCPUs (AMD EPYC).", "HSE06 single point, with a search for lower electronic states, in the DFT code, 7 runs (269 to 400 atoms): 27 to 104 s each on one H200.", "HSE06 single point, with a search for lower electronic states, in the DFT code, 2 runs (399 atoms): 110 to 113 s each on one H100.", "r²SCAN electronic permittivity of the perfect crystal (10 atoms): 19 s on 16 vCPUs (AMD EPYC).", "DD-PBE0 stresses of the perfect crystal, for its lattice, in the DFT code (10 atoms): 20 s on 16 vCPUs (AMD EPYC).", "DD-PBE0 single point, with a search for lower electronic states, in the DFT code, 7 runs (269 to 400 atoms): 42 to 156 s each on one H200.", "DD-PBE0 single point, with a search for lower electronic states, in the DFT code, 2 runs (399 atoms): 183 to 202 s each on one H100.", "PBEsol stresses of the perfect crystal, for its lattice, in the DFT code (10 atoms): 5 s on 16 vCPUs (AMD EPYC).", "PBEsol single point, with a search for lower electronic states, in the DFT code, 2 runs (399 atoms): 28 to 35 s each on one H200.", "PBEsol single point, with a search for lower electronic states, in the DFT code, 2 runs (399 atoms): 33 to 51 s each on one H100.", "r²SCAN single point, with a search for lower electronic states, in the DFT code (400 atoms): 360 s on 16 vCPUs (AMD EPYC).", "PBEsol single point, with a search for lower electronic states, in the DFT code (400 atoms): 411 s on 16 vCPUs (AMD EPYC).", "r²SCAN band edges of the perfect crystal (10 atoms): 4 s on 16 vCPUs (AMD EPYC).", "HSE06 band edges of the perfect crystal (10 atoms): 11 s on 16 vCPUs (AMD EPYC).", "DD-PBE0 band edges of the perfect crystal (10 atoms): 11 s on 16 vCPUs (AMD EPYC).", "PBEsol band edges of the perfect crystal (10 atoms): 4 s on 16 vCPUs (AMD EPYC).", "r²SCAN relaxations of forms, paths and saddles in the DFT code, 40 runs (269 atoms): 266 to 3,982 s each on 8 vCPUs (AMD EPYC, Intel Xeon).", "r²SCAN single point, with a search for lower electronic states, in the DFT code, 5 runs (269 to 270 atoms): 257 to 1,211 s each on 8 vCPUs (AMD EPYC, Intel Xeon).", "PBEsol single point, with a search for lower electronic states, in the DFT code, 4 runs (269 to 270 atoms): 216 to 820 s each on 8 vCPUs (AMD EPYC)."]}